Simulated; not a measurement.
{"material": "I-4 InPS₄(100) on P-4m2 CdZnTe₂(001) [zincblende (100)]", "family": "junctions of semiconductors and insulators", "design": {"substrate": "CdZnTe2", "film": "InPS4", "fit": 1}, "method": "One abrupt interface between two stoichiometric slabs in vacuum, at 0 K, with the film strained to the substrate. Indices are on the axes of each space group's standard setting. Each crystal was relaxed beforehand in r²SCAN+rVV10 in VASP. The learned potential PET-MAD ranked its faces and endings, and with D3 chose the arrangement, and but for magnetic metals and some other magnets set the film's thinning and inner displacements and each slab's far face, which DFT holds as they are. r²SCAN+rVV10 in our DFT code (PAW, 480 eV, dipole correction) relaxed up to 6 Å on each side of the interface, and the same atoms of each slab alone, for up to three pairs of endings. The values are those of the pair with the highest work of separation less the cost of its two cuts, which is the potential's less what the bare slabs gain in DFT. Band edges are those of the unstrained bulk crystals in HSE06, plus any spin–orbit shift from r²SCAN in VASP, lined up by the atoms' potentials in each slab's middle, and followed to the interface along any field there.", "check_against_measurements": {"summary": "The valence offsets were compared with published measurements on 103 pairs, whatever face was measured, and the conduction offsets on 40, many of them derived from measured gaps. They were 0.91 and 0.93 eV off (root mean square). Half of the valence offsets were within 0.38 eV, but 19 missed by over 1 eV, and the worst by 3.9 eV. Sorted afterwards, those with a face that is said to be made neutral by a partly filled plane, or with a warning of a field, did no better than predicting no change, and those with a gap of over 6 eV were about 1.2 eV off. The work and the dipole are unchecked. About a fifth of the library was added after this comparison: most of its magnets, ordered alloys and semimetals, every crystal of over 24 atoms, and those with Pr, Nd or a noble gas.", "properties": {"valence offset": {"bar": "missed, with a mean error in a change of 0.92 eV, against a bar of 0.35 and 1.76 for predicting no change", "least_change_taken_as_resolved": "0.95 eV"}, "conduction offset": {"bar": "missed, with a mean error in a change of 0.70 eV, against a bar of 0.35 and 1.42 for predicting no change", "least_change_taken_as_resolved": "0.95 eV"}}}, "warnings": ["Under this face, CdZnTe₂'s ordered cell has planes with unlike shares of Cd and Zn, where a random alloy's are alike. So its bare levels and the values belong to this ordering and ending, and needn't be the alloy's.", "CdZnTe₂ is a small ordered cell, which stands for a crystal whose mixed atoms are usually disordered. Its gap and band edges may differ from a random one's by a few tenths of an eV.", "Nothing tests how far the two crystals would react in time, or whether this interface could be grown. Other faces, endings or oxygen contents can give very different values."], "caution": "Some of these results are doubtful; see the notes after them.", "substrate": {"formula": "CdZnTe2", "space_group": "P-4m2", "lattice_lengths_A": [4.431, 4.431, 6.381], "face": "(001)", "cells_in_the_ending": 2, "outer_planes_before_relaxing": "Zn, Te₂ at 1.5 Å", "on_the_relaxed_bare_face": "each element's outermost atom lies at a depth of 0.0 Å for Te, 0.0 Å for Zn and 1.8 Å for Cd", "hse06_gap_eV": 1.53, "r2scan_rvv10_gap_without_spin_orbit_coupling_eV": 1.36, "spin_orbit_coupling_included": true, "bare_ionisation_energy_eV": 5.2, "bare_electron_affinity_eV": 3.67}, "film": {"formula": "InPS4", "space_group": "I-4", "lattice_lengths_A": [5.637, 5.637, 9.058], "face": "(100)", "cells_in_the_ending": 1, "outer_planes_before_relaxing": "S₂, InP at 1.3 Å, S₂ at 2.6 Å, S₂ at 2.9 Å (the cut goes through a plane of S₃, and leaves it partly filled, with S₂)", "on_the_relaxed_bare_face": "each element's outermost atom lies at a depth of 0.0 Å for S, 1.2 Å for P and 1.7 Å for In", "note": "The lattice lengths are the unstrained crystal's, and the bare levels the strained film's.", "hse06_gap_eV": 3.47, "r2scan_rvv10_gap_without_spin_orbit_coupling_eV": 2.81, "spin_orbit_coupling_included": true, "bare_ionisation_energy_eV": 7.09, "bare_electron_affinity_eV": 3.62}, "fit": "3 cells of InPS₄(100) on 8 of CdZnTe₂(001), with [001] along [010], in 157.0 Å² and 254 atoms; the film is strained by +4.8% and −2.2% in the plane and +0.5% along its normal", "values": {"valence_offset_eV": -2.38, "conduction_offset_eV": -0.44, "work_of_separation_J_per_m2": 0.15, "shortest_distance_across_A": 2.46, "interface_dipole_eV": -0.49, "alignment": "staggered (type II), with the lower conduction edge in InPS₄ and the higher valence edge in CdZnTe₂"}, "standard_errors": {}, "definitions": {"valence_offset_eV": "The film's valence edge less the substrate's.", "conduction_offset_eV": "The film's conduction edge less the substrate's.", "work_of_separation_J_per_m2": "The energy to part the interface into two relaxed slabs, with the film still strained.", "shortest_distance_across_A": "The shortest distance between an atom of the substrate and one of the film.", "interface_dipole_eV": "How far joining raises the film's levels against the substrate's, from where a common vacuum level puts them."}, "search": ["the learned potential PET-MAD, with D3's dispersion, relaxed 32 placings, and has a work of separation of 0.19 J/m² for this one", "CdZnTe₂(001) is made neutral by a partly filled outer plane, and ends, before relaxing and in 2 cells of its face, in Zn, Te₂ at 1.5 Å", "InPS₄ ends, before relaxing and in one cell of its face, in S₂, InP at 1.3 Å, S₂ at 2.6 Å, S₂ at 2.9 Å (the cut goes through a plane of S₃, and leaves it partly filled, with S₂)", "CdZnTe₂'s indices are on its ordered cell's axes, and its (001) is the (100) face of its parent zincblende"], "other_endings": [], "bonding": "shortest distance across 2.46 Å (S–Zn, the film's atom first); contacts within 1.17 times their covalent radii and 0.7 Å of both atoms' shortest: S–Zn 0.6 per nm² at 2.46 Å", "structure": {"cell_A": [[0.0, 8.861, 0.0], [-17.722, 0.0, 0.0], [0.0, 0.0, 60.48]], "symbols": "Zn Te Te Cd Cd Te Te Zn Zn Te Te Cd Cd Te Te Zn Zn Te Te Cd Cd Te Te Zn Zn Te Te Cd Cd Te Te Zn Zn Te Te Cd Cd Te Te Zn Zn Te Te Cd Cd Te Te Zn Zn Te Te Cd Cd Te Te Zn Zn Te Te Cd Cd Te Te Zn Zn Te Te Cd Cd Te Te Zn Zn Te Te Cd Cd Te Te Zn Zn Te Te Cd Cd Te Te Zn Zn Te Te Cd Cd Te Te Zn Zn Te Te Cd Cd Te Te Zn Zn Te Te Cd Cd Te Te Zn Zn Te Te Cd Cd Te Te Zn Zn Te Te Cd Cd Te Te Zn S S In P S S S S In P S S S S In P S S S S In P S S S S In P S S S S In P S S S S In P S S S S In P S S S S In P S S S S In P S S S S In P S S S S In P S S S S In P S S S S In P S S S S In P S S S S In P S S S S In P S S S S In P S S S S In P S S S S In P S S S S In P S S", "substrate_atoms": 128, "positions_from_the_learned_potential_A": [[-6.64, 2.22, 7.69], [-6.64, 4.67, 7.7], [-11.07, 4.21, 7.69], [-8.85, 8.86, 9.48], [-8.85, 4.43, 9.48], [-8.87, 6.64, 11.22], [-8.85, 2.21, 11.22], [-6.65, 2.22, 12.67], [-6.65, 6.65, 12.67], [-6.65, 4.43, 14.13], [-11.08, 4.43, 14.13], [-8.86, 0.0, 15.86], [-8.86, 4.43, 15.86], [-8.86, 6.65, 17.59], [-8.86, 2.22, 17.59], [-6.65, 2.22, 19.05], [-6.65, 6.65, 19.05], [-6.65, 4.43, 20.51], [-11.08, 4.43, 20.51], [-8.86, 0.0, 22.24], [-8.86, 4.43, 22.24], [-8.86, 6.65, 23.97], [-8.86, 2.22, 23.97], [-6.65, 2.22, 25.43], [-6.65, 6.65, 25.43], [-6.6, 4.43, 26.86], [-11.14, 4.45, 26.87], [-8.87, 8.85, 28.59], [-8.87, 4.49, 28.53], [-9.07, 6.64, 30.36], [-8.65, 2.26, 30.27], [-6.62, 6.6, 30.35], [-11.07, 6.65, 7.69], [-11.07, 0.24, 7.7], [-15.5, 8.64, 7.69], [-13.28, 4.43, 9.48], [-13.28, 8.86, 9.48], [-13.3, 2.21, 11.22], [-13.28, 6.64, 11.22], [-11.08, 6.65, 12.67], [-11.08, 2.22, 12.67], [-11.08, 0.0, 14.13], [-15.51, 0.0, 14.13], [-13.29, 4.43, 15.86], [-13.29, 0.0, 15.86], [-13.29, 2.22, 17.59], [-13.29, 6.65, 17.59], [-11.08, 6.65, 19.05], [-11.08, 2.22, 19.05], [-11.08, 0.0, 20.51], [-15.51, 0.0, 20.51], [-13.29, 4.43, 22.24], [-13.29, 0.0, 22.24], [-13.29, 2.22, 23.97], [-13.29, 6.65, 23.97], [-11.08, 6.65, 25.43], [-11.08, 2.22, 25.43], [-11.12, 0.0, 26.89], [-15.52, 8.86, 26.87], [-13.37, 4.67, 28.65], [-13.35, 8.85, 28.67], [-13.53, 2.34, 30.27], [-13.19, 6.75, 30.51], [-11.09, 2.3, 30.27], [-15.5, 2.22, 7.69], [-15.5, 4.67, 7.7], [-2.21, 4.21, 7.69], [-17.71, 8.86, 9.48], [-17.71, 4.43, 9.48], [-0.01, 6.64, 11.22], [-17.71, 2.21, 11.22], [-15.51, 2.22, 12.67], [-15.51, 6.65, 12.67], [-15.51, 4.43, 14.13], [-2.22, 4.43, 14.13], [0.0, 0.0, 15.86], [0.0, 4.43, 15.86], [0.0, 6.65, 17.59], [0.0, 2.22, 17.59], [-15.51, 2.22, 19.05], [-15.51, 6.65, 19.05], [-15.51, 4.43, 20.51], [-2.22, 4.43, 20.51], [0.0, 0.0, 22.24], [0.0, 4.43, 22.24], [0.0, 6.65, 23.97], [0.0, 2.22, 23.97], [-15.51, 2.22, 25.43], [-15.51, 6.65, 25.43], [-15.53, 4.44, 26.86], [-2.17, 4.4, 26.88], [-17.69, 8.81, 28.68], [-17.69, 4.4, 28.69], [-0.26, 6.6, 30.37], [-17.45, 2.17, 30.45], [-15.62, 6.9, 31.27], [-2.21, 6.65, 7.69], [-2.21, 0.24, 7.7], [-6.64, 8.64, 7.69], [-4.42, 4.43, 9.48], [-4.42, 8.86, 9.48], [-4.44, 2.21, 11.22], [-4.42, 6.64, 11.22], [-2.22, 6.65, 12.67], [-2.22, 2.22, 12.67], [-2.22, 0.0, 14.13], [-6.65, 0.0, 14.13], [-4.43, 4.43, 15.86], [-4.43, 0.0, 15.86], [-4.43, 2.22, 17.59], [-4.43, 6.65, 17.59], [-2.22, 6.65, 19.05], [-2.22, 2.22, 19.05], [-2.22, 0.0, 20.51], [-6.65, 0.0, 20.51], [-4.43, 4.43, 22.24], [-4.43, 0.0, 22.24], [-4.43, 2.22, 23.97], [-4.43, 6.65, 23.97], [-2.22, 6.65, 25.43], [-2.22, 2.22, 25.43], [-2.18, 0.01, 26.88], [-6.62, 8.85, 26.88], [-4.37, 4.26, 28.63], [-4.38, 8.81, 28.63], [-4.63, 2.1, 30.47], [-4.17, 6.53, 30.3], [-2.17, 1.97, 30.88], [-9.7, 0.74, 52.79], [-6.99, 7.68, 52.53], [-5.53, 0.59, 51.01], [-8.49, 8.52, 51.54], [-9.89, 7.23, 50.62], [-7.75, 0.82, 50.01], [-6.9, 4.96, 50.06], [-10.4, 2.73, 49.84], [-8.72, 5.99, 48.71], [-5.78, 3.84, 48.74], [-7.14, 2.86, 47.56], [-10.56, 4.94, 47.4], [-9.89, 0.5, 47.23], [-7.4, 7.24, 47.01], [-5.79, 1.61, 45.9], [-8.75, 8.31, 45.9], [-10.09, 7.24, 44.79], [-7.6, 0.51, 44.57], [-6.94, 4.94, 44.4], [-10.36, 2.81, 44.18], [-8.74, 6.04, 43.07], [-5.79, 3.88, 43.07], [-7.13, 2.81, 41.96], [-10.56, 4.94, 41.74], [-9.89, 0.5, 41.57], [-7.4, 7.24, 41.34], [-5.79, 1.61, 40.24], [-8.75, 8.31, 40.24], [-10.09, 7.24, 39.13], [-7.62, 0.54, 38.91], [-6.89, 5.04, 38.63], [-10.37, 2.84, 38.52], [-8.8, 6.02, 37.38], [-5.77, 3.86, 37.36], [-7.08, 2.74, 36.29], [-10.58, 4.93, 36.01], [-9.73, 0.86, 36.12], [-7.67, 7.23, 35.43], [-6.06, 0.61, 35.16], [-9.02, 8.61, 34.55], [-10.56, 7.91, 33.49], [-7.74, 0.8, 33.34], [-15.61, 0.74, 52.79], [-12.9, 7.68, 52.53], [-11.44, 0.59, 51.01], [-14.4, 8.52, 51.54], [-15.79, 7.23, 50.62], [-13.66, 0.82, 50.01], [-12.8, 4.96, 50.06], [-16.31, 2.73, 49.84], [-14.63, 5.99, 48.71], [-11.69, 3.84, 48.74], [-13.05, 2.86, 47.56], [-16.47, 4.94, 47.4], [-15.8, 0.5, 47.23], [-13.31, 7.24, 47.01], [-11.7, 1.61, 45.9], [-14.65, 8.31, 45.9], [-15.99, 7.24, 44.79], [-13.51, 0.51, 44.57], [-12.84, 4.94, 44.4], [-16.26, 2.81, 44.18], [-14.65, 6.04, 43.07], [-11.7, 3.88, 43.07], [-13.04, 2.81, 41.96], [-16.47, 4.94, 41.74], [-15.8, 0.5, 41.57], [-13.31, 7.24, 41.34], [-11.7, 1.61, 40.24], [-14.65, 8.31, 40.24], [-15.99, 7.24, 39.13], [-13.53, 0.54, 38.91], [-12.82, 4.95, 38.65], [-16.27, 2.82, 38.49], [-14.67, 6.02, 37.41], [-11.71, 3.83, 37.32], [-13.02, 2.74, 36.2], [-16.44, 4.94, 36.01], [-15.79, 0.51, 36.09], [-13.44, 7.22, 35.51], [-11.97, 0.65, 35.07], [-14.89, 8.36, 34.52], [-16.27, 7.33, 33.5], [-13.84, 0.77, 33.35], [-3.79, 0.74, 52.79], [-1.08, 7.68, 52.53], [-17.35, 0.59, 51.01], [-2.58, 8.52, 51.54], [-3.98, 7.23, 50.62], [-1.84, 0.82, 50.01], [-0.99, 4.96, 50.06], [-4.5, 2.73, 49.84], [-2.81, 5.99, 48.71], [-17.6, 3.84, 48.74], [-1.24, 2.86, 47.56], [-4.65, 4.94, 47.4], [-3.98, 0.5, 47.23], [-1.5, 7.24, 47.01], [-17.61, 1.61, 45.9], [-2.84, 8.31, 45.9], [-4.18, 7.24, 44.79], [-1.7, 0.51, 44.57], [-1.03, 4.94, 44.4], [-4.45, 2.81, 44.18], [-2.84, 6.04, 43.07], [-17.61, 3.88, 43.07], [-1.23, 2.81, 41.96], [-4.65, 4.94, 41.74], [-3.98, 0.5, 41.57], [-1.5, 7.24, 41.34], [-17.61, 1.61, 40.24], [-2.84, 8.31, 40.24], [-4.18, 7.24, 39.13], [-1.71, 0.54, 38.91], [-0.95, 5.05, 38.65], [-4.44, 2.88, 38.56], [-2.87, 6.03, 37.41], [-17.57, 3.9, 37.36], [-1.26, 2.86, 36.29], [-4.63, 4.93, 36.02], [-3.77, 0.98, 36.0], [-1.67, 7.33, 35.52], [-0.3, 0.81, 35.23], [-3.1, 8.54, 34.56], [-4.62, 7.65, 33.68], [-1.79, 0.63, 33.23]], "relaxed_positions_A": [[-6.64, 2.22, 7.69], [-6.64, 4.67, 7.7], [-11.07, 4.21, 7.69], [-8.85, 8.86, 9.48], [-8.85, 4.43, 9.48], [-8.87, 6.64, 11.22], [-8.85, 2.21, 11.22], [-6.65, 2.22, 12.67], [-6.65, 6.65, 12.67], [-6.65, 4.43, 14.13], [-11.08, 4.43, 14.13], [-8.86, 0.0, 15.86], [-8.86, 4.43, 15.86], [-8.86, 6.65, 17.59], [-8.86, 2.22, 17.59], [-6.65, 2.22, 19.05], [-6.65, 6.65, 19.05], [-6.65, 4.43, 20.51], [-11.08, 4.43, 20.51], [-8.86, 0.0, 22.24], [-8.86, 4.43, 22.24], [-8.86, 6.65, 23.97], [-8.86, 2.22, 23.97], [-6.65, 2.22, 25.43], [-6.65, 6.65, 25.43], [-6.63, 4.43, 26.87], [-11.13, 4.45, 26.89], [-8.87, 8.86, 28.6], [-8.88, 4.5, 28.53], [-9.07, 6.64, 30.37], [-8.63, 2.28, 30.28], [-6.62, 6.59, 30.33], [-11.07, 6.65, 7.69], [-11.07, 0.24, 7.7], [-15.5, 8.64, 7.69], [-13.28, 4.43, 9.48], [-13.28, 8.86, 9.48], [-13.3, 2.21, 11.22], [-13.28, 6.64, 11.22], [-11.08, 6.65, 12.67], [-11.08, 2.22, 12.67], [-11.08, 0.0, 14.13], [-15.51, 0.0, 14.13], [-13.29, 4.43, 15.86], [-13.29, 0.0, 15.86], [-13.29, 2.22, 17.59], [-13.29, 6.65, 17.59], [-11.08, 6.65, 19.05], [-11.08, 2.22, 19.05], [-11.08, 0.0, 20.51], [-15.51, 0.0, 20.51], [-13.29, 4.43, 22.24], [-13.29, 0.0, 22.24], [-13.29, 2.22, 23.97], [-13.29, 6.65, 23.97], [-11.08, 6.65, 25.43], [-11.08, 2.22, 25.43], [-11.12, 0.01, 26.91], [-15.52, 8.86, 26.9], [-13.35, 4.67, 28.65], [-13.34, 8.89, 28.68], [-13.52, 2.37, 30.32], [-13.17, 6.76, 30.53], [-11.07, 2.31, 30.29], [-15.5, 2.22, 7.69], [-15.5, 4.67, 7.7], [-2.21, 4.21, 7.69], [-17.71, 8.86, 9.48], [-17.71, 4.43, 9.48], [-0.01, 6.64, 11.22], [-17.71, 2.21, 11.22], [-15.51, 2.22, 12.67], [-15.51, 6.65, 12.67], [-15.51, 4.43, 14.13], [-2.22, 4.43, 14.13], [0.0, 0.0, 15.86], [0.0, 4.43, 15.86], [0.0, 6.65, 17.59], [0.0, 2.22, 17.59], [-15.51, 2.22, 19.05], [-15.51, 6.65, 19.05], [-15.51, 4.43, 20.51], [-2.22, 4.43, 20.51], [0.0, 0.0, 22.24], [0.0, 4.43, 22.24], [0.0, 6.65, 23.97], [0.0, 2.22, 23.97], [-15.51, 2.22, 25.43], [-15.51, 6.65, 25.43], [-15.51, 4.45, 26.88], [-2.18, 4.4, 26.9], [-17.7, 8.8, 28.67], [-17.68, 4.42, 28.66], [-0.27, 6.6, 30.4], [-17.47, 2.18, 30.46], [-15.6, 6.88, 31.16], [-2.21, 6.65, 7.69], [-2.21, 0.24, 7.7], [-6.64, 8.64, 7.69], [-4.42, 4.43, 9.48], [-4.42, 8.86, 9.48], [-4.44, 2.21, 11.22], [-4.42, 6.64, 11.22], [-2.22, 6.65, 12.67], [-2.22, 2.22, 12.67], [-2.22, 0.0, 14.13], [-6.65, 0.0, 14.13], [-4.43, 4.43, 15.86], [-4.43, 0.0, 15.86], [-4.43, 2.22, 17.59], [-4.43, 6.65, 17.59], [-2.22, 6.65, 19.05], [-2.22, 2.22, 19.05], [-2.22, 0.0, 20.51], [-6.65, 0.0, 20.51], [-4.43, 4.43, 22.24], [-4.43, 0.0, 22.24], [-4.43, 2.22, 23.97], [-4.43, 6.65, 23.97], [-2.22, 6.65, 25.43], [-2.22, 2.22, 25.43], [-2.19, 0.01, 26.9], [-6.64, 8.85, 26.89], [-4.41, 4.3, 28.59], [-4.41, 8.81, 28.61], [-4.66, 2.13, 30.44], [-4.17, 6.54, 30.3], [-2.2, 2.12, 30.55], [-9.69, 0.74, 52.79], [-6.98, 7.69, 52.53], [-5.53, 0.59, 51.02], [-8.48, 8.52, 51.54], [-9.88, 7.23, 50.62], [-7.74, 0.82, 50.01], [-6.89, 4.96, 50.06], [-10.4, 2.73, 49.84], [-8.72, 5.99, 48.71], [-5.78, 3.84, 48.74], [-7.14, 2.86, 47.57], [-10.55, 4.94, 47.41], [-9.88, 0.51, 47.24], [-7.4, 7.24, 47.01], [-5.78, 1.61, 45.9], [-8.74, 8.31, 45.9], [-10.08, 7.24, 44.8], [-7.6, 0.51, 44.57], [-6.93, 4.94, 44.4], [-10.35, 2.81, 44.18], [-8.74, 6.04, 43.07], [-5.79, 3.88, 43.07], [-7.13, 2.81, 41.96], [-10.55, 4.94, 41.74], [-9.88, 0.51, 41.57], [-7.4, 7.24, 41.35], [-5.78, 1.61, 40.24], [-8.74, 8.31, 40.24], [-10.08, 7.24, 39.13], [-7.61, 0.54, 38.91], [-6.89, 5.03, 38.65], [-10.35, 2.85, 38.55], [-8.78, 6.02, 37.37], [-5.77, 3.85, 37.37], [-7.07, 2.73, 36.3], [-10.56, 4.91, 36.02], [-9.76, 0.81, 36.16], [-7.65, 7.22, 35.43], [-6.03, 0.6, 35.1], [-9.03, 8.59, 34.57], [-10.58, 7.89, 33.5], [-7.78, 0.8, 33.35], [-15.6, 0.74, 52.79], [-12.89, 7.69, 52.53], [-11.43, 0.59, 51.02], [-14.39, 8.52, 51.54], [-15.79, 7.23, 50.62], [-13.65, 0.82, 50.01], [-12.8, 4.96, 50.06], [-16.31, 2.73, 49.84], [-14.62, 5.99, 48.71], [-11.69, 3.84, 48.74], [-13.04, 2.86, 47.57], [-16.46, 4.94, 47.41], [-15.79, 0.51, 47.24], [-13.3, 7.24, 47.01], [-11.69, 1.61, 45.9], [-14.65, 8.31, 45.9], [-15.99, 7.24, 44.8], [-13.51, 0.51, 44.57], [-12.84, 4.94, 44.4], [-16.26, 2.81, 44.18], [-14.65, 6.04, 43.07], [-11.69, 3.88, 43.07], [-13.03, 2.81, 41.96], [-16.46, 4.94, 41.74], [-15.79, 0.51, 41.57], [-13.3, 7.24, 41.35], [-11.69, 1.61, 40.24], [-14.65, 8.31, 40.24], [-15.99, 7.24, 39.13], [-13.52, 0.53, 38.91], [-12.81, 4.96, 38.67], [-16.25, 2.83, 38.53], [-14.66, 6.02, 37.4], [-11.71, 3.83, 37.35], [-13.01, 2.73, 36.24], [-16.44, 4.92, 36.02], [-15.78, 0.51, 36.12], [-13.43, 7.21, 35.52], [-11.97, 0.65, 35.05], [-14.9, 8.36, 34.53], [-16.29, 7.39, 33.47], [-13.83, 0.76, 33.35], [-3.79, 0.74, 52.79], [-1.08, 7.69, 52.53], [-17.34, 0.59, 51.02], [-2.58, 8.52, 51.54], [-3.97, 7.23, 50.62], [-1.84, 0.82, 50.01], [-0.98, 4.96, 50.06], [-4.49, 2.73, 49.84], [-2.81, 5.99, 48.71], [-17.59, 3.84, 48.74], [-1.23, 2.86, 47.57], [-4.64, 4.94, 47.41], [-3.98, 0.51, 47.24], [-1.49, 7.24, 47.01], [-17.6, 1.61, 45.9], [-2.83, 8.31, 45.9], [-4.17, 7.24, 44.8], [-1.69, 0.51, 44.57], [-1.02, 4.94, 44.4], [-4.44, 2.81, 44.18], [-2.83, 6.04, 43.07], [-17.6, 3.88, 43.07], [-1.22, 2.81, 41.96], [-4.64, 4.94, 41.74], [-3.98, 0.51, 41.57], [-1.49, 7.24, 41.35], [-17.6, 1.61, 40.24], [-2.83, 8.31, 40.24], [-4.17, 7.24, 39.13], [-1.7, 0.53, 38.91], [-0.95, 5.03, 38.68], [-4.43, 2.89, 38.59], [-2.84, 6.03, 37.4], [-17.58, 3.87, 37.38], [-1.23, 2.81, 36.31], [-4.61, 4.92, 36.03], [-3.81, 0.88, 36.12], [-1.65, 7.28, 35.52], [-0.23, 0.79, 35.13], [-3.09, 8.52, 34.61], [-4.62, 7.68, 33.69], [-1.85, 0.67, 33.28]], "largest_force_eV_per_A": 0.024}, "notes_on_the_results": {"known_limit": "Our DFT code often warns that a k-mesh, which is shifted off Γ, lacks the crystal's symmetry. For 107 bulk crystals with that warning, the HSE06 gaps were within 0.1 eV of VASP's. Its effect on the slabs is untested. ", "warnings": ["CdZnTe₂'s bare levels, and so the dipole, are those of its partly filled plane, and may be far from a real surface's. So may the line-up, where the crystals hardly bond.", "InPS₄'s bare levels, and so the dipole, are those of its partly filled plane, and may be far from a real surface's. So may the line-up, where the crystals hardly bond.", "The joined cell has rearranged, moving an atom of Zn in CdZnTe₂ by 1.5 Å, and another search could end elsewhere.", "Alone, the slab of CdZnTe₂ has rearranged, moving an atom of Zn by 1.4 Å, much as in the joined cell. Its bare levels are that slab's, and the work is measured against it."]}, "run_times": ["structure search with the learned potential PET-MAD and D3 (254 atoms): 500 s on 16 vCPUs (AMD EPYC).", "r²SCAN+rVV10 potentials and edges of a bulk crystal in our DFT code, 2 runs (4 to 6 atoms): 5 to 9 s each on 16 vCPUs (AMD EPYC).", "HSE06 band edges of a bulk crystal in our DFT code, 2 runs (4 to 6 atoms): 8 to 31 s each on 16 vCPUs (AMD EPYC, Intel Xeon).", "r²SCAN+rVV10 relaxation of a slab in our DFT code, 3 runs (126 to 254 atoms): 147 to 1,398 s each on 16 vCPUs (Intel Xeon).", "r²SCAN+rVV10 single point of a slab in our DFT code (254 atoms): 352 s on 60 vCPUs (Intel Xeon).", "r²SCAN+rVV10 single point of a slab in our DFT code, 2 runs (126 to 128 atoms): 85 to 224 s each on 16 vCPUs (AMD EPYC)."]}